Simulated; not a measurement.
{"series": "Reactions of MoH2Cp2 in the gas: abstraction at Mo–H", "what_changes": "the other molecule", "about": "These values are gathered from the members' own records, and the series may have further members that aren't given here. A pair of members is compared in the methods that have both. The methods disagree on it if two put it in opposite orders, each by more than any stated margin, and it's otherwise too close to tell if one is within that margin. Signs are counted likewise. A percentage is null where the mean size is within the margin. Agreement between methods doesn't show that they're right.", "quantities": [{"quantity": "the reaction's enthalpy at 298 K, in kJ/mol", "methods_and_checks": ["Single points in def2-TZVPD in PySCF, on ωB97X-D3(BJ) structures (or in a few cases ωB97X-V's) that the learned potential OrbMol-v2 proposed, with harmonic thermal terms. Each is one reaction of free molecules in the gas, which was listed by rule, and the pair may react faster in another way. Against measurements on small molecules, ωB97M-V missed three of our five marks. Its reaction enthalpies are off by 7 kJ/mol on average (8%) in 27 cases with no transition metal, which passed, and by 20 (24%) in 14 with one, which missed. Its 16 rates of abstraction are off threefold on average, which passed. Its 12 other rates are off twentyfold, and their changes between like cases by 106%, which missed. The worst are its only two of transition metals: Ti(NMe2)4 with NH3 is ten million times too slow, for no known reason, and Fe(CO)4 with H2, which changes spin, 20,000 times too fast. Its 20 activation energies are off by 7 kJ/mol (42%), which missed. In that order CCSD(T), which lacks that Ti case, is off by 6%, 16%, elevenfold, eightfold and 21%. Four more cases have no calculated rate. Nearly all the rates are of silanes and germanes, and none is of Mo, W, Ru, Rh or Ir, nor of an exchange between centres, a silylation, an addition to an oxo or a transfer of O."], "members": [{"member": "MoH2Cp2 + CH3 → MoHCp2 + CH4 (Cp is cyclopentadienyl, C5H5)", "ωB97M-V": -162.1, "PW6B95-D3(BJ)": -160.4, "PBE0-D3(BJ)": -155.0, "r²SCAN-D4": -139.5}, {"member": "MoH2Cp2 + Cl → MoHCp2 + HCl (Cp is cyclopentadienyl, C5H5)", "ωB97M-V": -154.6, "PW6B95-D3(BJ)": -149.9, "PBE0-D3(BJ)": -151.5, "r²SCAN-D4": -147.6}, {"member": "MoH2Cp2 + F → MoHCp2 + HF (Cp is cyclopentadienyl, C5H5)", "note": "Its own record has doubts.", "ωB97M-V": -283.9, "PW6B95-D3(BJ)": -279.6, "PBE0-D3(BJ)": -277.5, "r²SCAN-D4": -274.8}, {"member": "MoH2Cp2 + H → MoHCp2 + H2 (Cp is cyclopentadienyl, C5H5)", "ωB97M-V": -154.5, "PW6B95-D3(BJ)": -152.2, "PBE0-D3(BJ)": -143.9, "r²SCAN-D4": -148.3}, {"member": "MoH2Cp2 + NH2 → MoHCp2 + NH3 (Cp is cyclopentadienyl, C5H5)", "note": "Its own record has doubts.", "ωB97M-V": -170.4, "PW6B95-D3(BJ)": -165.4, "PBE0-D3(BJ)": -163.5, "r²SCAN-D4": -149.7}, {"member": "MoH2Cp2 + O → MoHCp2 + OH (Cp is cyclopentadienyl, C5H5) (O as a triplet)", "note": "Its own record has doubts.", "ωB97M-V": -153.1, "PW6B95-D3(BJ)": -147.2, "PBE0-D3(BJ)": -151.4, "r²SCAN-D4": -154.4}, {"member": "MoH2Cp2 + OH → MoHCp2 + H2O (Cp is cyclopentadienyl, C5H5)", "note": "Its own record has doubts.", "ωB97M-V": -213.0, "PW6B95-D3(BJ)": -207.6, "PBE0-D3(BJ)": -206.7, "r²SCAN-D4": -197.9}], "agreement": {"margin": 4.0, "all methods": {"on_each_member's_sign": {"agree": 7, "disagree": 0}, "on_each_pair's_order": {"agree": 12, "disagree": 5, "too_close_to_tell": 4}}, "PW6B95-D3(BJ) against ωB97M-V": {"on_each_member's_sign": {"agree": 7, "disagree": 0}, "on_each_pair's_order": {"agree": 18, "disagree": 0, "too_close_to_tell": 3}, "mean_difference": 4.19, "mean_absolute_difference_as_percent_of_the_mean_size": 2.3, "mean_absolute_difference_in_changes_between_members_as_percent_of_their_mean_size": 3.7}, "PBE0-D3(BJ) against ωB97M-V": {"on_each_member's_sign": {"agree": 7, "disagree": 0}, "on_each_pair's_order": {"agree": 16, "disagree": 0, "too_close_to_tell": 5}, "mean_difference": 6.01, "mean_absolute_difference_as_percent_of_the_mean_size": 3.3, "mean_absolute_difference_in_changes_between_members_as_percent_of_their_mean_size": 6.7}, "r²SCAN-D4 against ωB97M-V": {"on_each_member's_sign": {"agree": 7, "disagree": 0}, "on_each_pair's_order": {"agree": 12, "disagree": 4, "too_close_to_tell": 5}, "mean_difference": 11.3, "mean_absolute_difference_as_percent_of_the_mean_size": 6.3, "mean_absolute_difference_in_changes_between_members_as_percent_of_their_mean_size": 20.7}}}, {"quantity": "the enthalpy of the fastest path's highest saddle over the free reactants at 298 K, in kJ/mol", "methods_and_checks": ["Single points in def2-TZVPD in PySCF, on ωB97X-D3(BJ) structures (or in a few cases ωB97X-V's) that the learned potential OrbMol-v2 proposed, with harmonic thermal terms. Each is one reaction of free molecules in the gas, which was listed by rule, and the pair may react faster in another way. Against measurements on small molecules, ωB97M-V missed three of our five marks. Its reaction enthalpies are off by 7 kJ/mol on average (8%) in 27 cases with no transition metal, which passed, and by 20 (24%) in 14 with one, which missed. Its 16 rates of abstraction are off threefold on average, which passed. Its 12 other rates are off twentyfold, and their changes between like cases by 106%, which missed. The worst are its only two of transition metals: Ti(NMe2)4 with NH3 is ten million times too slow, for no known reason, and Fe(CO)4 with H2, which changes spin, 20,000 times too fast. Its 20 activation energies are off by 7 kJ/mol (42%), which missed. In that order CCSD(T), which lacks that Ti case, is off by 6%, 16%, elevenfold, eightfold and 21%. Four more cases have no calculated rate. Nearly all the rates are of silanes and germanes, and none is of Mo, W, Ru, Rh or Ir, nor of an exchange between centres, a silylation, an addition to an oxo or a transfer of O."], "members": [{"member": "MoH2Cp2 + CH3 → MoHCp2 + CH4 (Cp is cyclopentadienyl, C5H5)", "ωB97M-V": 5.7, "PW6B95-D3(BJ)": 0.8, "PBE0-D3(BJ)": -0.9, "r²SCAN-D4": 0.6}, {"member": "MoH2Cp2 + F → MoHCp2 + HF (Cp is cyclopentadienyl, C5H5)", "note": "Its own record has doubts.", "ωB97M-V": -193.4, "PW6B95-D3(BJ)": -196.5, "PBE0-D3(BJ)": -190.6, "r²SCAN-D4": -214.3}, {"member": "MoH2Cp2 + NH2 → MoHCp2 + NH3 (Cp is cyclopentadienyl, C5H5)", "note": "Its own record has doubts.", "ωB97M-V": -7.9, "PW6B95-D3(BJ)": -11.6, "PBE0-D3(BJ)": -13.5, "r²SCAN-D4": -14.5}, {"member": "MoH2Cp2 + O → MoHCp2 + OH (Cp is cyclopentadienyl, C5H5) (O as a triplet)", "note": "Its own record has doubts.", "ωB97M-V": -116.5, "PW6B95-D3(BJ)": -124.5, "PBE0-D3(BJ)": -125.5, "r²SCAN-D4": -167.2}], "agreement": {"margin": 4.0, "all methods": {"on_each_member's_sign": {"agree": 3, "disagree": 0, "too_close_to_tell": 1}, "on_each_pair's_order": {"agree": 6, "disagree": 0}}, "PW6B95-D3(BJ) against ωB97M-V": {"on_each_member's_sign": {"agree": 3, "disagree": 0, "too_close_to_tell": 1}, "on_each_pair's_order": {"agree": 6, "disagree": 0}, "mean_difference": -4.92, "mean_absolute_difference_as_percent_of_the_mean_size": 6.1, "mean_absolute_difference_in_changes_between_members_as_percent_of_their_mean_size": 2.3}, "PBE0-D3(BJ) against ωB97M-V": {"on_each_member's_sign": {"agree": 3, "disagree": 0, "too_close_to_tell": 1}, "on_each_pair's_order": {"agree": 6, "disagree": 0}, "mean_difference": -4.6, "mean_absolute_difference_as_percent_of_the_mean_size": 7.4, "mean_absolute_difference_in_changes_between_members_as_percent_of_their_mean_size": 5.2}, "r²SCAN-D4 against ωB97M-V": {"on_each_member's_sign": {"agree": 3, "disagree": 0, "too_close_to_tell": 1}, "on_each_pair's_order": {"agree": 6, "disagree": 0}, "mean_difference": -20.8, "mean_absolute_difference_as_percent_of_the_mean_size": 25.7, "mean_absolute_difference_in_changes_between_members_as_percent_of_their_mean_size": 21.4}}}]}